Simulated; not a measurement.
{"property": "binding of a point defect to a dislocation", "host": "Mo", "host_structure": "bcc", "dislocation": "⟨100⟩ edge dislocation", "burgers_vector": "⟨100⟩, 3.13 Å long", "line": "⟨011⟩", "glide_plane": "{011}", "defect": "interstitial He", "series": ["Interstitials at the ⟨100⟩ edge dislocation in Mo, by defect", "Interstitial He at the dislocations of Mo, by dislocation", "Interstitial He at the ⟨100⟩ edge dislocation in bcc elements, by host"], "definition": "The defect's energy in the perfect crystal less that at its best place found at the core, each over the same cell without it, so that a positive value means attraction. The defect is defined by the atoms added and removed, and may take any shape.", "cell": "A periodic cell of 588 atoms, 8.9 Å long along the line, has two straight dislocations of opposite sign. Each lies 20 Å from the nearest other, and the cell was strained to cancel its mean normal stresses across the line, which leaves shear stresses of up to 0.5 GPa. One dislocation takes the defect.", "method": "Plane-wave PAW DFT in our DFT code, at 0 K, with no vibrations or spin–orbit coupling. Every run has a cutoff of 330 eV (the middle of its fade, and below the program's default for many elements) and Gaussian smearing of 0.25 eV. PBEsol relaxed the structures, at its own lattice. The values in r²SCAN and RPBE are single points on those, scaled to each one's own volume. Each supercell's energy follows our DFT code's search for lower electronic states, magnetic ones included. The reference is a perfect supercell of 252 atoms with the same length along the line. Forces are under 0.02 eV/Å, with the atoms over 11 Å across the line from the defect held, on a 1×1×2 k-mesh that is shifted by a quarter step. Half-shifted meshes of 2×2×7 and 3×3×7 in the two cells, run from the same moments with no new search, change PBEsol's binding by -0.03 eV, which is added to each method's value. They also decide between places within 0.08 eV.", "search": "At the core the learned potential PET-MAD made 88 relaxations, from unlike hollows and other places and from random leaps. DFT relaxed 4 structures: the lowest of those. The perfect crystal was searched likewise, with 3 in DFT.", "known_errors": "This kind of calculation narrowly missed its check against measurements. r²SCAN gave 9 of 13 bindings within a factor of 1.5 (median error 18%), while H in Al, N in Fe, O in Ta and Ag in Al were 36 to 70% too weak. Differences between like cases had 13 of 16 signs right, but a median error of 53%, where 50% was allowed. That covers only the hosts Al, Fe, Ni, Cu, Ag, Ta and W. In a test with embedded-atom potentials, this cell bound a vacancy 3% more strongly in W and 0% more strongly in Fe than a cell over twice as wide. In 5 DFT repeats, a line at least half as long again changed the binding by 0.015 eV (3%) on average. In 11 random cases, a search twice as wide and from another seed changed none by over 0.03 eV (3%). On nine bindings in Al, Cu, Mo and W, eight of them in smaller cells, r²SCAN in VASP differed by 0.012 eV (2%) on average, and by at most 0.035 eV (9%). On 27 in Al, Nb and Ta it differed by 0.029 eV (4%) on average, and most for Fe, whose moments differed too: by 0.12 eV (14%) in Ta, and by 0.23 eV in Nb, where our DFT code found no binding. In 58 tests of r²SCAN, PBEsol and RPBE on small cells, these settings gave forces within 0.5% of those at 600 eV with the default cores.", "binding_energy_eV": {"PBEsol": 2.99, "r²SCAN": 3.11, "RPBE": 3.05}, "agreement": "All find attraction. They span 0.12 eV, or 4% of their mean size.", "by_place": {"about": "PBEsol's binding at each unlike place that it relaxed, on the relaxations' mesh, plus the finer meshes' change of the best place's binding. So the other rows can be 0.1 eV off.", "columns": ["x from the core's middle (Å)", "y", "the clean site's volume (% over the crystal's)", "nearest atoms", "binding (eV)"], "rows": [[0.2, 0.9, 13.5, "1 Mo at 1.82 Å", 2.99], [-0.2, 1.0, 13.4, "1 Mo at 1.81 Å", 2.98]]}, "structures_in_PBEsol": {"about": "Of the main states. Atoms are given in Å from the guest, with z along the line, and at the core y normal to {011}. The crystal's nearest neighbours are 2.71 Å apart. An interstitial's clean site is the six nearest atoms of the clean cell. A Löwdin charge depends on its basis, and suits only a comparison of the two places.", "clean_core": {"atoms_unlike_the_crystal's_by_common_neighbour_analysis_in_4.43_ang_of_line": {"other": 12}}, "at_the_core": {"ang_from_the_core's_middle": 0.9, "side": "away from the extra half-plane (stretched)", "clean_site's_Voronoi_volume_percent_over_the_crystal's": 13.5, "nearest_atoms": "1 Mo at 1.82 Å", "host_atoms_that_moved_over_0.3_bonds": 0, "Lowdin_charge_e": 0.16, "moment_added_to_the_cell_muB": 0.0, "atoms": ["He 0.00 0.00 0.00", "Mo -1.80 0.27 0.00", "Mo 0.84 2.23 0.00", "Mo -0.89 -2.26 0.00", "Mo 1.31 0.10 -2.31", "Mo 1.31 0.10 2.31", "Mo 1.93 -2.14 0.00", "Mo 2.93 0.19 0.00", "Mo -0.85 2.13 2.23", "Mo -0.86 2.13 -2.22", "Mo 0.54 -2.31 -2.20", "Mo 0.54 -2.31 2.20", "Mo -2.24 -1.98 -2.22", "Mo -2.24 -1.98 2.23", "Mo -3.06 2.45 0.00", "Mo -3.30 0.35 -2.21", "Mo -3.31 0.35 2.21"]}, "in_the_perfect_crystal": {"nearest_atoms": "4 Mo at 1.89–1.93 Å", "host_atoms_that_moved_over_0.3_bonds": 0, "Lowdin_charge_e": 0.23, "moment_added_to_the_cell_muB": 0.0, "atoms": ["He 0.00 0.00 0.00", "Mo -1.69 -0.60 0.61", "Mo 0.03 -0.59 -1.82", "Mo 0.04 1.83 0.60", "Mo 1.74 -0.59 0.60", "Mo -1.55 1.68 -1.67", "Mo 0.03 -0.54 2.78", "Mo 0.03 -2.78 0.55", "Mo 1.61 1.68 -1.66", "Mo -3.11 -0.55 -1.67", "Mo -3.11 1.68 0.55", "Mo -1.55 -2.77 -1.66", "Mo -1.54 1.67 2.77", "Mo 1.60 -2.77 -1.66", "Mo 1.61 1.67 2.77", "Mo 3.17 -0.55 -1.67", "Mo 3.17 1.68 0.56"]}}, "run_times": ["PBEsol relaxation of the host alone in the dipole's cell, with a search for lower electronic states, in our DFT code (588 atoms): 166 s on one H200.", "a search of a defect's sites and shapes, with the learned potential PET-MAD, 2 runs (252 to 588 atoms): 291 to 683 s each on 16 vCPUs (AMD EPYC).", "PBEsol relaxation of the defect in the dipole's cell, with a search for lower electronic states, in our DFT code, 4 runs (589 atoms): 164 to 180 s each on one H100.", "PBEsol single point of the host alone in the dipole's cell, on a finer mesh, in our DFT code (588 atoms): 70 s on one H200.", "PBEsol single point of the defect in the dipole's cell, on a finer mesh, in our DFT code, 2 runs (589 atoms): 76 s each on one H100.", "r²SCAN single point of the defect in the dipole's cell, with a search for lower electronic states, in our DFT code (589 atoms): 252 s on one H100.", "r²SCAN single point of the host alone in the dipole's cell, with a search for lower electronic states, in our DFT code (588 atoms): 254 s on one H200.", "RPBE single point of the defect in the dipole's cell, with a search for lower electronic states, in our DFT code (589 atoms): 139 s on one H100.", "RPBE single point of the host alone in the dipole's cell, with a search for lower electronic states, in our DFT code (588 atoms): 136 s on one H200.", "PBEsol relaxation of the host alone in the perfect supercell, with a search for lower electronic states, in our DFT code (252 atoms): 1,207 s on 16 vCPUs (AMD EPYC).", "PBEsol relaxation of the defect in the perfect supercell, with a search for lower electronic states, in our DFT code, 3 runs (253 atoms): 36 to 38 s each on one H100.", "PBEsol single point of the host alone in the perfect supercell, on a finer mesh, in our DFT code (252 atoms): 23 s on one H200.", "PBEsol single point of the defect in the perfect supercell, on a finer mesh, in our DFT code (253 atoms): 27 s on one H100.", "r²SCAN single point of the defect in the perfect supercell, with a search for lower electronic states, in our DFT code (253 atoms): 54 s on one H100.", "r²SCAN single point of the host alone in the perfect supercell, with a search for lower electronic states, in our DFT code (252 atoms): 2,073 s on 16 vCPUs (AMD EPYC).", "RPBE single point of the defect in the perfect supercell, with a search for lower electronic states, in our DFT code (253 atoms): 31 s on one H100.", "RPBE single point of the host alone in the perfect supercell, with a search for lower electronic states, in our DFT code (252 atoms): 1,298 s on 16 vCPUs (AMD EPYC)."]}